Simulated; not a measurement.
{"material": "amorphous Si₇₂La₂₈ oxynitride with 22% N", "family": "silicate, aluminate and oxynitride glasses", "design": {"Al": 0, "Mg": 0, "Sr": 0, "La": 28, "Y": 0, "Sc": 0, "Ta": 0, "Ti": 0, "nitrogen": 22}, "nominal_atomic_percent": {"Si": 26.91, "La": 10.46, "O": 48.85, "N": 13.78}, "method": "One small cell of this glass, which a learned potential quenched from the melt. r²SCAN in the DFT code relaxed the atoms without spin, in a cell whose volume the potential had set, and HSE06 was run on the result. A gap lies between a cell's highest filled and lowest empty levels at Γ, so tail and defect states count. The formation energy is from the elements' crystals and O₂ and N₂ molecules, with no correction. The quench is many orders of magnitude faster than any real melt's, and the glass has no hydrogen or pores, so a deposited film may be denser or lighter. This composition may crystallise, unmix or lose nitrogen when it is really melted.", "check_against_measurements": "None of these values has been checked against measurements.", "atoms_in_the_cell": {"La": 9, "N": 11, "O": 39, "Si": 21}, "shows_crystalline_order": false, "formation_energy_ev_per_atom": -2.705, "r2scan_gap_ev": 3.454, "hse06_gap_ev": 4.43, "relaxation": {"converged": true, "steps": 9, "energy_change_ev": -0.125, "largest_force_left_ev_per_angstrom": 0.032}, "structure_from_the_learned_potential": {"cubic_cell_side_angstrom": 10.434, "positions_angstrom": {"La": [[4.774, 9.208, 1.951], [7.749, 8.495, 9.807], [6.342, 2.672, 7.449], [7.57, 4.517, 4.184], [3.649, 5.266, 3.795], [0.852, 1.641, 5.427], [6.438, 2.08, 1.286], [2.052, 6.892, 10.018], [1.32, 8.576, 6.403]], "N": [[2.068, 3.986, 9.704], [5.05, 8.889, 6.237], [2.793, 2.454, 4.061], [0.872, 5.415, 1.319], [0.881, 2.462, 1.844], [9.715, 0.162, 2.949], [7.131, 7.003, 5.424], [1.221, 3.865, 6.814], [3.157, 3.52, 1.494], [7.603, 9.877, 4.927], [4.712, 2.645, 9.598]], "O": [[10.061, 8.031, 4.46], [2.746, 0.715, 9.593], [5.296, 0.201, 0.072], [3.934, 6.659, 1.938], [5.244, 3.572, 4.612], [7.895, 9.516, 7.749], [9.766, 3.869, 4.906], [10.046, 10.29, 6.319], [0.748, 7.968, 2.448], [0.149, 7.859, 8.395], [4.431, 5.28, 10.278], [8.136, 6.612, 8.1], [5.652, 8.325, 3.686], [7.132, 10.261, 2.107], [5.563, 6.579, 7.631], [4.863, 1.194, 5.586], [9.267, 5.994, 2.791], [10.114, 6.147, 6.429], [2.687, 0.038, 6.542], [7.731, 1.981, 3.42], [1.495, 9.876, 4.269], [10.192, 2.857, 9.064], [1.075, 5.768, 4.39], [4.925, 1.441, 2.91], [6.018, 4.979, 2.057], [8.061, 1.531, 6.649], [8.93, 4.277, 0.69], [3.645, 6.572, 5.644], [7.5, 2.865, 9.462], [4.858, 0.56, 7.968], [0.063, 5.351, 8.838], [3.128, 7.699, 7.923], [0.519, 0.065, 0.535], [2.692, 8.877, 0.453], [8.971, 1.713, 0.718], [9.186, 6.947, 0.276], [2.772, 0.62, 1.791], [7.19, 4.655, 6.608], [6.003, 7.37, 0.538]], "Si": [[0.123, 6.782, 3.45], [4.357, 1.01, 9.456], [4.478, 2.145, 4.3], [0.271, 9.256, 3.457], [10.235, 1.128, 1.578], [3.712, 3.786, 10.261], [9.639, 5.688, 1.147], [0.866, 3.935, 8.461], [4.299, 10.391, 6.533], [5.229, 6.05, 1.108], [8.95, 3.001, 10.093], [2.556, 2.155, 2.409], [4.349, 7.402, 6.862], [9.773, 6.535, 7.985], [2.126, 10.365, 0.435], [6.435, 8.514, 5.081], [8.384, 10.379, 6.459], [0.356, 4.823, 5.695], [7.948, 0.34, 3.437], [6.999, 6.256, 6.883], [1.483, 3.901, 0.986]]}}, "structure_relaxed_by_dft": {"cubic_cell_side_angstrom": 10.434, "positions_angstrom": {"La": [[4.767, 9.224, 1.981], [7.701, 8.486, 9.777], [6.319, 2.683, 7.426], [7.582, 4.451, 4.197], [3.718, 5.288, 3.797], [0.834, 1.667, 5.414], [6.436, 2.051, 1.265], [2.094, 6.891, 10.063], [1.319, 8.582, 6.402]], "N": [[2.069, 3.932, 9.72], [5.062, 8.874, 6.249], [2.815, 2.431, 4.073], [0.86, 5.399, 1.291], [0.893, 2.449, 1.869], [9.691, 0.145, 2.942], [7.136, 7.004, 5.422], [1.216, 3.887, 6.815], [3.156, 3.538, 1.516], [7.579, 9.886, 4.924], [4.717, 2.628, 9.635]], "O": [[10.028, 8.051, 4.453], [2.76, 0.699, 9.571], [5.334, 0.186, 0.046], [3.875, 6.693, 1.885], [5.268, 3.538, 4.653], [7.878, 9.54, 7.75], [9.813, 3.861, 4.891], [10.021, 10.311, 6.288], [0.737, 7.956, 2.441], [0.126, 7.896, 8.375], [4.417, 5.27, 10.261], [8.157, 6.598, 8.106], [5.622, 8.317, 3.7], [7.116, 10.242, 2.101], [5.585, 6.563, 7.641], [4.879, 1.158, 5.58], [9.249, 5.989, 2.789], [10.12, 6.153, 6.441], [2.69, 0.034, 6.559], [7.745, 1.976, 3.413], [1.504, 9.865, 4.233], [10.181, 2.903, 9.051], [1.06, 5.8, 4.394], [4.949, 1.436, 2.922], [5.907, 5.008, 2.122], [8.022, 1.544, 6.614], [8.892, 4.294, 0.669], [3.688, 6.558, 5.651], [7.494, 2.848, 9.454], [4.871, 0.563, 7.963], [0.122, 5.398, 8.852], [3.129, 7.663, 7.928], [0.537, 0.08, 0.563], [2.682, 8.891, 0.459], [8.985, 1.722, 0.708], [9.179, 6.974, 0.307], [2.812, 0.644, 1.767], [7.226, 4.653, 6.588], [5.995, 7.351, 0.524]], "Si": [[0.093, 6.795, 3.458], [4.372, 0.994, 9.448], [4.498, 2.124, 4.31], [0.263, 9.249, 3.451], [10.231, 1.137, 1.597], [3.712, 3.769, 10.281], [9.632, 5.691, 1.141], [0.884, 3.965, 8.465], [4.304, 10.377, 6.538], [5.187, 6.066, 1.104], [8.937, 3.007, 10.076], [2.58, 2.157, 2.416], [4.361, 7.39, 6.881], [9.788, 6.546, 7.995], [2.142, 10.383, 0.428], [6.438, 8.51, 5.072], [8.364, 10.394, 6.454], [0.362, 4.846, 5.697], [7.926, 0.328, 3.434], [7.015, 6.247, 6.875], [1.488, 3.882, 1.002]]}}, "run_times": ["a learned potential's quench at 7 K/ps in LAMMPS, 4 melts to a run, 4 runs (399 to 401 atoms): 3,791 to 4,549 s each on 4 vCPUs (AMD EPYC).", "a learned potential's quench of 6 small cells in LAMMPS (80 atoms): 230 s on 4 vCPUs (AMD EPYC).", "r²SCAN relaxation, 6 runs (78 to 83 atoms): 27 to 73 s each on 16 vCPUs (AMD EPYC, Intel Xeon).", "r²SCAN single point, 6 runs (78 to 83 atoms): 6 to 16 s each on 16 vCPUs (AMD EPYC, Intel Xeon).", "HSE06 single point, 6 runs (78 to 83 atoms): 15 to 44 s each on 16 vCPUs (AMD EPYC, Intel Xeon)."]}